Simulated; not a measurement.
{"material": "R-3m RbNdS₂(10-14) on Pm-3m PbTiO₃(100)", "family": "junctions of semiconductors and insulators", "design": {"substrate": "PbTiO3 Pm-3m", "film": "RbNdS2", "fit": 1}, "method": "One abrupt interface between two stoichiometric slabs in vacuum, at 0 K, with the film strained to the substrate. Indices are on the axes of each space group's standard setting. Each crystal was relaxed beforehand in r²SCAN+rVV10 in VASP. The learned potential PET-MAD ranked its faces and endings, and with D3 chose the arrangement, and but for magnetic metals and some other magnets set the film's thinning and inner displacements and each slab's far face, which DFT holds as they are. r²SCAN+rVV10 in our DFT code (PAW, 480 eV, dipole correction) relaxed up to 6 Å on each side of the interface, and the same atoms of each slab alone, for up to three pairs of endings. The values are those of the pair with the highest work of separation less the cost of its two cuts, which is the potential's less what the bare slabs gain in DFT. Band edges are those of the unstrained bulk crystals in HSE06, plus any spin–orbit shift from r²SCAN in VASP, lined up by the atoms' potentials in each slab's middle, and followed to the interface along any field there.", "check_against_measurements": {"summary": "The valence offsets were compared with published measurements on 103 pairs, whatever face was measured, and the conduction offsets on 40, many of them derived from measured gaps. They were 0.91 and 0.93 eV off (root mean square). Half of the valence offsets were within 0.38 eV, but 19 missed by over 1 eV, and the worst by 3.9 eV. Sorted afterwards, those with a face that is said to be made neutral by a partly filled plane, or with a warning of a field, did no better than predicting no change, and those with a gap of over 6 eV were about 1.2 eV off. The work and the dipole are unchecked. About a fifth of the library was added after this comparison: most of its magnets, ordered alloys and semimetals, every crystal of over 24 atoms, and those with Pr, Nd or a noble gas.", "properties": {"valence offset": {"bar": "missed, with a mean error in a change of 0.92 eV, against a bar of 0.35 and 1.76 for predicting no change", "least_change_taken_as_resolved": "0.95 eV"}, "conduction offset": {"bar": "missed, with a mean error in a change of 0.70 eV, against a bar of 0.35 and 1.42 for predicting no change", "least_change_taken_as_resolved": "0.95 eV"}}}, "warnings": ["The 4f electrons of Nd are held in the core, as for a trivalent atom, by pslibrary's PAW files with an added f projector that was set by agreement with VASP.", "In real RbNdS₂, 4f levels can lie inside this gap, which may then be narrower, and neither code has them.", "Nothing tests how far the two crystals would react in time, or whether this interface could be grown. Other faces, endings or oxygen contents can give very different values."], "caution": "Some of these results are doubtful; see the notes after them.", "substrate": {"formula": "PbTiO3", "space_group": "Pm-3m", "lattice_lengths_A": [3.93, 3.93, 3.93], "face": "(100)", "cells_in_the_ending": 1, "outer_planes_before_relaxing": "TiO₂, PbO at 2.0 Å", "on_the_relaxed_bare_face": "each element's outermost atom lies at a depth of 0.0 Å for O, 0.2 Å for Ti and 1.8 Å for Pb", "hse06_gap_eV": 2.71, "r2scan_rvv10_gap_without_spin_orbit_coupling_eV": 1.91, "spin_orbit_coupling_included": true, "bare_ionisation_energy_eV": 6.41, "bare_electron_affinity_eV": 3.71}, "film": {"formula": "RbNdS2", "space_group": "R-3m", "lattice_lengths_A": [4.196, 4.196, 22.913], "face": "(10-14)", "cells_in_the_ending": 1, "outer_planes_before_relaxing": "RbNdS, S at 0.4 Å", "on_the_relaxed_bare_face": "each element's outermost atom lies at a depth of 0.0 Å for Rb, 0.1 Å for S and 0.4 Å for Nd", "note": "The lattice lengths are the unstrained crystal's, and the bare levels the strained film's.", "hse06_gap_eV": 3.08, "r2scan_rvv10_gap_without_spin_orbit_coupling_eV": 2.53, "spin_orbit_coupling_included": true, "bare_ionisation_energy_eV": 5.23, "bare_electron_affinity_eV": 2.16}, "fit": "2 cells of RbNdS₂(10-14) on 5 of PbTiO₃(100), with [20-2-1] along [012], in 77.2 Å² and 173 atoms; the film is strained by +4.7% and −2.9% in the plane and +0.0% along its normal", "values": {"valence_offset_eV": 0.78, "conduction_offset_eV": 1.15, "work_of_separation_J_per_m2": 0.82, "shortest_distance_across_A": 2.41, "interface_dipole_eV": -0.4, "alignment": "staggered (type II), with the lower conduction edge in PbTiO₃ and the higher valence edge in RbNdS₂"}, "standard_errors": {}, "definitions": {"valence_offset_eV": "The film's valence edge less the substrate's.", "conduction_offset_eV": "The film's conduction edge less the substrate's.", "work_of_separation_J_per_m2": "The energy to part the interface into two relaxed slabs, with the film still strained.", "shortest_distance_across_A": "The shortest distance between an atom of the substrate and one of the film.", "interface_dipole_eV": "How far joining raises the film's levels against the substrate's, from where a common vacuum level puts them."}, "search": ["the learned potential PET-MAD, with D3's dispersion, relaxed 32 placings of 2 pairs of endings, and has a work of separation of 0.83 J/m² for this one", "PbTiO₃ ends, before relaxing and in one cell of its face, in TiO₂, PbO at 2.0 Å", "RbNdS₂ ends, before relaxing and in one cell of its face, in RbNdS, S at 0.4 Å", "the potential has no spin, and was given La in place of Nd"], "other_endings": ["in the same DFT with PbTiO₃ ending in PbO, TiO₂ at 2.0 Å, which ranks 0.29 J/m² behind: valence offset +0.04 eV, conduction offset +0.41 eV, dipole +0.04 eV and work of separation 0.53 J/m², with a bare ionisation energy of 5.23 eV for PbTiO₃ and Nd–O nearest across (its joined cell's furthest atom, of Pb, moved 0.72 Å)"], "bonding": "shortest distance across 2.41 Å (S–Ti, the film's atom first); contacts within 1.17 times their covalent radii and 0.7 Å of both atoms' shortest: S–Ti 3.9 per nm² at 2.41–2.93 Å, Nd–O 3.9 per nm² at 2.46–2.57 Å, Rb–O 5.2 per nm² at 2.83–3.32 Å, Rb–Ti 2.6 per nm² at 3.18–3.35 Å", "structure": {"cell_A": [[3.93, 7.859, 0.0], [-7.859, 3.93, 0.0], [0.0, 0.0, 50.4]], "symbols": "Pb O Ti O O Pb O Ti O O Pb O Ti O O Pb O Ti O O Pb O Ti O O Pb O Ti O O Pb O Ti O O Pb O Ti O O Pb O Ti O O Pb O Ti O O Pb O Ti O O Pb O Ti O O Pb O Ti O O Pb O Ti O O Pb O Ti O O Pb O Ti O O Pb O Ti O O Pb O Ti O O Pb O Ti O O Pb O Ti O O Pb O Ti O O Pb O Ti O O Pb O Ti O O Pb O Ti O O Pb O Ti O O S Rb Nd S S Rb Nd S S Rb Nd S S Rb Nd S S Rb Nd S S Rb Nd S S Rb Nd S S Rb Nd S S Rb Nd S S Rb Nd S S Rb Nd S S Rb Nd S", "substrate_atoms": 125, "positions_from_the_learned_potential_A": [[-3.49, 3.98, 7.21], [-2.1, 5.89, 7.2], [-1.84, 5.92, 9.07], [-3.97, 5.86, 9.12], [-2.09, 3.92, 9.08], [-3.72, 3.96, 11.13], [-2.05, 5.88, 11.09], [-1.96, 5.89, 13.05], [-3.93, 5.89, 13.05], [-1.96, 3.93, 13.05], [-3.93, 3.93, 15.02], [-1.96, 5.89, 15.02], [-1.96, 5.89, 16.98], [-3.93, 5.89, 16.98], [-1.96, 3.93, 16.98], [-3.93, 3.93, 18.95], [-1.96, 5.89, 18.95], [-2.02, 5.86, 20.9], [-3.89, 5.87, 20.92], [-1.93, 3.89, 20.9], [-3.95, 4.15, 23.18], [-1.95, 5.81, 23.0], [-1.89, 6.07, 25.05], [-3.86, 5.72, 25.05], [-1.93, 3.63, 24.99], [-3.49, 7.91, 7.21], [-2.1, 9.82, 7.2], [-1.84, 9.85, 9.07], [-3.97, 9.79, 9.12], [-2.09, 7.85, 9.08], [-3.72, 7.89, 11.13], [-2.05, 9.81, 11.09], [-1.96, 9.82, 13.05], [-3.93, 9.82, 13.05], [-1.96, 7.86, 13.05], [-3.93, 7.86, 15.02], [-1.96, 9.82, 15.02], [-1.96, 9.82, 16.98], [-3.93, 9.82, 16.98], [-1.96, 7.86, 16.98], [-3.93, 7.86, 18.95], [-1.96, 9.82, 18.95], [-2.01, 9.93, 20.85], [-3.9, 9.74, 20.83], [-1.92, 7.8, 20.96], [-3.97, 7.92, 22.66], [-2.08, 9.79, 22.85], [-2.12, 9.86, 24.65], [-3.94, 9.79, 24.95], [-1.98, 7.84, 25.05], [-7.42, 3.98, 7.21], [-6.03, 5.89, 7.2], [-5.77, 5.92, 9.07], [-0.04, 1.93, 9.12], [-6.02, 3.92, 9.08], [-7.65, 3.96, 11.13], [-5.98, 5.88, 11.09], [-5.89, 5.89, 13.05], [0.0, 1.96, 13.05], [-5.89, 3.93, 13.05], [0.0, 0.0, 15.02], [-5.89, 5.89, 15.02], [-5.89, 5.89, 16.98], [0.0, 1.96, 16.98], [-5.89, 3.93, 16.98], [0.0, 0.0, 18.95], [-5.89, 5.89, 18.95], [-5.96, 5.94, 20.9], [0.05, 1.91, 20.94], [-5.87, 3.9, 20.87], [0.04, 0.31, 23.09], [-5.77, 5.76, 22.95], [-5.81, 6.24, 24.86], [0.25, 1.98, 25.07], [-5.68, 3.76, 25.07], [0.44, 3.98, 7.21], [1.83, 5.89, 7.2], [2.09, 5.92, 9.07], [-0.04, 5.86, 9.12], [1.84, 3.92, 9.08], [0.21, 3.96, 11.13], [1.88, 5.88, 11.09], [1.96, 5.89, 13.05], [-0.0, 5.89, 13.05], [1.96, 3.93, 13.05], [0.0, 3.93, 15.02], [1.96, 5.89, 15.02], [1.96, 5.89, 16.98], [-0.0, 5.89, 16.98], [1.96, 3.93, 16.98], [0.0, 3.93, 18.95], [1.96, 5.89, 18.95], [1.92, 5.98, 20.84], [0.04, 5.87, 20.92], [-5.82, 7.83, 20.97], [-0.26, 4.0, 23.2], [2.11, 6.13, 22.79], [2.01, 6.03, 24.56], [0.1, 5.87, 24.79], [-5.81, 7.97, 24.46], [0.44, 7.91, 7.21], [-2.1, 1.96, 7.2], [-1.84, 1.99, 9.07], [-0.04, 9.79, 9.12], [1.84, 7.85, 9.08], [0.21, 7.89, 11.13], [-2.05, 1.95, 11.09], [-1.96, 1.96, 13.05], [-0.0, 9.82, 13.05], [1.96, 7.86, 13.05], [0.0, 7.86, 15.02], [-1.96, 1.96, 15.02], [-1.96, 1.96, 16.98], [-0.0, 9.82, 16.98], [1.96, 7.86, 16.98], [0.0, 7.86, 18.95], [-1.96, 1.96, 18.95], [-2.03, 1.99, 20.89], [0.02, 9.76, 20.94], [1.99, 7.85, 20.78], [-0.19, 7.83, 22.74], [-1.88, 1.81, 22.91], [-2.3, 1.83, 24.76], [-0.11, 9.62, 24.64], [2.07, 7.84, 25.03], [2.34, 8.02, 43.2], [-0.76, 6.73, 43.19], [-2.77, 2.71, 42.88], [-3.85, 5.45, 42.82], [-2.69, 2.86, 40.09], [-1.85, 9.47, 39.94], [-3.78, 5.59, 39.96], [-0.98, 6.29, 39.75], [0.18, 3.67, 37.03], [-2.92, 2.41, 36.82], [-0.96, 6.34, 36.82], [-2.1, 9.01, 36.6], [-0.93, 6.34, 33.96], [-4.04, 5.08, 33.75], [-2.08, 9.01, 33.75], [-3.22, 1.86, 33.53], [1.85, 7.07, 30.89], [-1.26, 5.84, 30.64], [-3.18, 1.92, 30.59], [-4.28, 4.54, 30.29], [-3.12, 1.82, 27.66], [1.51, 6.57, 27.7], [-4.36, 4.38, 27.19], [-1.63, 5.47, 27.4], [-1.59, 9.98, 43.2], [-4.69, 8.69, 43.19], [-6.7, 4.67, 42.88], [0.08, 3.49, 42.82], [-6.62, 4.82, 40.09], [2.08, 7.5, 39.94], [0.15, 3.63, 39.96], [-4.91, 8.25, 39.75], [-3.74, 5.63, 37.03], [-6.85, 4.37, 36.82], [-4.89, 8.3, 36.82], [1.83, 7.05, 36.6], [-4.86, 8.3, 33.96], [-0.11, 3.12, 33.75], [1.85, 7.05, 33.75], [-7.15, 3.83, 33.53], [-2.07, 9.04, 30.9], [-5.15, 7.75, 30.6], [-7.08, 3.91, 30.61], [-0.38, 2.67, 30.37], [-7.2, 3.85, 27.89], [-2.62, 8.51, 27.75], [-0.36, 2.61, 27.41], [-5.51, 7.04, 27.29]], "relaxed_positions_A": [[-3.49, 3.98, 7.21], [-2.1, 5.89, 7.2], [-1.84, 5.92, 9.07], [-3.97, 5.86, 9.12], [-2.09, 3.92, 9.08], [-3.72, 3.96, 11.13], [-2.05, 5.88, 11.09], [-1.96, 5.89, 13.05], [-3.93, 5.89, 13.05], [-1.96, 3.93, 13.05], [-3.93, 3.93, 15.02], [-1.96, 5.89, 15.02], [-1.96, 5.89, 16.98], [-3.93, 5.89, 16.98], [-1.96, 3.93, 16.98], [-3.93, 3.93, 18.95], [-1.96, 5.89, 18.95], [-2.03, 5.88, 20.92], [-3.9, 5.87, 20.91], [-1.93, 3.89, 20.9], [-3.98, 4.12, 23.18], [-1.97, 5.83, 22.96], [-1.92, 6.01, 25.05], [-3.88, 5.72, 25.06], [-1.97, 3.7, 24.87], [-3.49, 7.91, 7.21], [-2.1, 9.82, 7.2], [-1.84, 9.85, 9.07], [-3.97, 9.79, 9.12], [-2.09, 7.85, 9.08], [-3.72, 7.89, 11.13], [-2.05, 9.81, 11.09], [-1.96, 9.82, 13.05], [-3.93, 9.82, 13.05], [-1.96, 7.86, 13.05], [-3.93, 7.86, 15.02], [-1.96, 9.82, 15.02], [-1.96, 9.82, 16.98], [-3.93, 9.82, 16.98], [-1.96, 7.86, 16.98], [-3.93, 7.86, 18.95], [-1.96, 9.82, 18.95], [-2.02, 9.92, 20.86], [-3.9, 9.74, 20.83], [-1.93, 7.81, 20.94], [-3.97, 7.91, 22.7], [-2.09, 9.79, 22.87], [-2.12, 9.83, 24.68], [-3.94, 9.77, 24.95], [-1.97, 7.81, 25.04], [-7.42, 3.98, 7.21], [-6.03, 5.89, 7.2], [-5.77, 5.92, 9.07], [-0.04, 1.93, 9.12], [-6.02, 3.92, 9.08], [-7.65, 3.96, 11.13], [-5.98, 5.88, 11.09], [-5.89, 5.89, 13.05], [0.0, 1.96, 13.05], [-5.89, 3.93, 13.05], [0.0, 0.0, 15.02], [-5.89, 5.89, 15.02], [-5.89, 5.89, 16.98], [0.0, 1.96, 16.98], [-5.89, 3.93, 16.98], [0.0, 0.0, 18.95], [-5.89, 5.89, 18.95], [-5.97, 5.94, 20.92], [0.04, 1.91, 20.92], [-5.87, 3.9, 20.87], [0.03, 0.29, 23.11], [-5.8, 5.76, 22.96], [-5.84, 6.27, 24.89], [0.22, 2.02, 25.13], [-5.64, 3.7, 25.14], [0.44, 3.98, 7.21], [1.83, 5.89, 7.2], [2.09, 5.92, 9.07], [-0.04, 5.86, 9.12], [1.84, 3.92, 9.08], [0.21, 3.96, 11.13], [1.88, 5.88, 11.09], [1.96, 5.89, 13.05], [0.0, 5.89, 13.05], [1.96, 3.93, 13.05], [0.0, 3.93, 15.02], [1.96, 5.89, 15.02], [1.96, 5.89, 16.98], [0.0, 5.89, 16.98], [1.96, 3.93, 16.98], [0.0, 3.93, 18.95], [1.96, 5.89, 18.95], [1.92, 5.98, 20.84], [0.04, 5.86, 20.93], [-5.83, 7.83, 20.98], [-0.26, 4.01, 23.13], [2.13, 6.13, 22.8], [2.0, 6.04, 24.56], [0.09, 5.87, 24.76], [-5.84, 7.98, 24.44], [0.44, 7.91, 7.21], [-2.1, 1.96, 7.2], [-1.84, 1.99, 9.07], [-0.04, 9.79, 9.12], [1.84, 7.85, 9.08], [0.21, 7.89, 11.13], [-2.05, 1.95, 11.09], [-1.96, 1.96, 13.05], [0.0, 9.82, 13.05], [1.96, 7.86, 13.05], [0.0, 7.86, 15.02], [-1.96, 1.96, 15.02], [-1.96, 1.96, 16.98], [0.0, 9.82, 16.98], [1.96, 7.86, 16.98], [0.0, 7.86, 18.95], [-1.96, 1.96, 18.95], [-2.04, 1.99, 20.91], [0.02, 9.76, 20.94], [1.99, 7.85, 20.78], [-0.18, 7.82, 22.81], [-1.84, 1.8, 22.9], [-2.27, 1.87, 24.77], [-0.08, 9.61, 24.58], [2.08, 7.85, 24.99], [2.41, 8.14, 43.08], [-0.69, 6.85, 43.07], [-2.69, 2.83, 42.76], [-3.78, 5.57, 42.7], [-2.62, 2.98, 39.97], [-1.77, 9.59, 39.82], [-3.71, 5.72, 39.84], [-0.9, 6.41, 39.63], [0.26, 3.79, 36.91], [-2.85, 2.53, 36.7], [-0.89, 6.46, 36.69], [-2.03, 9.14, 36.48], [-0.86, 6.46, 33.84], [-3.97, 5.21, 33.63], [-2.01, 9.14, 33.63], [-3.15, 1.99, 33.41], [1.88, 7.14, 30.8], [-1.23, 5.86, 30.61], [-3.16, 1.96, 30.55], [-4.27, 4.55, 30.19], [-3.1, 1.87, 27.58], [1.49, 6.59, 27.65], [-4.38, 4.39, 27.2], [-1.63, 5.41, 27.37], [-1.52, 10.11, 43.08], [-4.62, 8.82, 43.07], [-6.62, 4.8, 42.76], [0.15, 3.61, 42.7], [-6.55, 4.95, 39.97], [2.16, 7.63, 39.82], [0.22, 3.75, 39.84], [-4.83, 8.38, 39.63], [-3.67, 5.75, 36.91], [-6.78, 4.5, 36.7], [-4.82, 8.43, 36.69], [1.9, 7.17, 36.48], [-4.79, 8.43, 33.84], [-0.04, 3.24, 33.63], [1.92, 7.17, 33.63], [-7.08, 3.95, 33.41], [-2.01, 9.1, 30.81], [-5.12, 7.79, 30.57], [-7.05, 3.93, 30.57], [-0.36, 2.67, 30.32], [-7.21, 3.85, 27.85], [-2.62, 8.5, 27.72], [-0.34, 2.55, 27.47], [-5.51, 7.05, 27.3]], "largest_force_eV_per_A": 0.025}, "notes_on_the_results": {"warnings": ["In the slab of RbNdS₂, the elements' potentials have shifted from the bulk's by amounts that differ by 0.28 eV, and their mean places its edges.", "The crystals have begun to react or mix, and the values include that. These atoms have lost at least half of their shortest bonds to their own crystal, and are bonded to the other: 1 O of PbTiO₃ (from Ti to Nd)."]}, "run_times": ["structure search with the learned potential PET-MAD and D3 (173 atoms): 678 s on 16 vCPUs (AMD EPYC).", "r²SCAN+rVV10 potentials and edges of a bulk crystal in our DFT code, 2 runs (4 to 5 atoms): 6 to 7 s each on 16 vCPUs (AMD EPYC).", "HSE06 band edges of a bulk crystal in our DFT code (5 atoms): 5 s on 16 vCPUs (AMD EPYC).", "HSE06 band edges of a bulk crystal in our DFT code (4 atoms): 14 s on 16 vCPUs (AMD EPYC).", "r²SCAN+rVV10 relaxation of a slab in our DFT code, 5 runs (48 to 173 atoms): 60 to 532 s each on 16 vCPUs (AMD EPYC).", "r²SCAN+rVV10 single point of a slab in our DFT code, 2 runs (173 atoms): 260 to 281 s each on 60 vCPUs (Intel Xeon).", "r²SCAN+rVV10 single point of a slab in our DFT code, 3 runs (48 to 125 atoms): 39 to 170 s each on 16 vCPUs (AMD EPYC, Intel Xeon)."]}